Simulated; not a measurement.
{"series": "Core-level shifts of the host's atoms around an interstitial guest next to Ga on a site of As in zinc-blende GaAs", "what_changes": "the guest and the charge, and with them at times the shape or the kind of site", "about": "These values are gathered from the members' own records, and the series may have further members that aren't given here. A pair of members is compared in the methods that have both. The methods disagree on it if two put it in opposite orders, each by more than any stated margin, and it's otherwise too close to tell if one is within that margin. Signs are counted likewise. A percentage is null where the mean size is within the margin. Agreement between methods doesn't show that they're right.", "quantities": [{"quantity": "the Ga 2p shift of the defect's own Ga, or else of the one whose bonds it changes most, or if our count of bonds finds none, of the one within 5.5 Å that has the largest initial-state shift, against its own site in the perfect crystal (or, if it's on none, the mean of the sites), in eV", "methods_and_checks": ["Each is a ΔSCF shift in VASP, with a whole core hole, on r²SCAN's structure in a cell of 216 sites, and is positive for a higher binding energy. A small v is a vacancy. This method missed its lab check: r²SCAN's shifts of hosts' atoms were a mean 56% off those measured for the same bonds at surfaces, at interfaces and in films, mostly too large at charged defects and too small at neutral ones, and its shifts of guests were 89% off. That of Si–H in silicon had the wrong sign, and no metal's line was checked. With one k-point, atoms that should be alike beside a deep defect in silicon can differ in their places and shifts, and the most shifted of them is the one given. This host's narrow gap probably gives it the same error."], "members": [{"member": "Ga_As–H_i(-1)", "note": "The Ga is part of the defect itself, on no site of Ga's own or sharing one, and has 1 H at 1.67 Å and 4 Ga at 2.35 to 3.00 Å.", "r²SCAN": -1.42, "HSE06": -1.46, "PBEsol": -1.24}, {"member": "Ga_As–Li_i(-1)", "note": "The Ga is part of the defect itself, on no site of Ga's own or sharing one, and has 4 Ga at 2.34 to 2.41 Å and 1 Li at 2.43 Å.", "r²SCAN": -1.81, "HSE06": -1.86, "PBEsol": -1.59}], "agreement": {"margin": 0.1, "all methods": {"on_each_member's_sign": {"agree": 2, "disagree": 0}, "on_each_pair's_order": {"agree": 1, "disagree": 0}}, "HSE06 against r²SCAN": {"on_each_member's_sign": {"agree": 2, "disagree": 0}, "on_each_pair's_order": {"agree": 1, "disagree": 0}, "mean_difference": -0.045, "mean_absolute_difference_as_percent_of_the_mean_size": 2.8, "mean_absolute_difference_in_changes_between_members_as_percent_of_their_mean_size": 2.6}, "PBEsol against r²SCAN": {"on_each_member's_sign": {"agree": 2, "disagree": 0}, "on_each_pair's_order": {"agree": 1, "disagree": 0}, "mean_difference": 0.2, "mean_absolute_difference_as_percent_of_the_mean_size": 12.4, "mean_absolute_difference_in_changes_between_members_as_percent_of_their_mean_size": 10.3}}}, {"quantity": "the As 3d shift of any As that is bonded to H, or else of the defect's own As, or else of the one whose bonds it changes most, or if our count of bonds finds none, of the one within 5.5 Å that has the largest initial-state shift, against its own site in the perfect crystal (or, if it's on none, the mean of the sites), in eV", "methods_and_checks": ["Each is a ΔSCF shift in VASP, with a whole core hole, on r²SCAN's structure in a cell of 216 sites, and is positive for a higher binding energy. A small v is a vacancy. This method missed its lab check: r²SCAN's shifts of hosts' atoms were a mean 56% off those measured for the same bonds at surfaces, at interfaces and in films, mostly too large at charged defects and too small at neutral ones, and its shifts of guests were 89% off. That of Si–H in silicon had the wrong sign, and no metal's line was checked. This PAW file for As freezes the shallow 3d shell that holds the hole, which can put its shifts off, above all beside O or F. With one k-point, atoms that should be alike beside a deep defect in silicon can differ in their places and shifts, and the most shifted of them is the one given. This host's narrow gap probably gives it the same error."], "members": [{"member": "Ga_As–H_i(-1)", "note": "The As is on or near a site of its own, 3.9 Å from the nearest part of the defect, and has 4 Ga at 2.42 to 2.45 Å. It was chosen for its initial-state shift.", "r²SCAN": -0.37, "HSE06": -0.38, "PBEsol": -0.34}, {"member": "Ga_As–Li_i(-1)", "note": "The As is on or near a site of its own, 2.6 Å from the nearest part of the defect, and has 4 Ga at 2.45 to 2.54 Å and 1 Li at 2.56 Å.", "r²SCAN": -0.24, "HSE06": -0.24, "PBEsol": -0.22}], "agreement": {"margin": 0.1, "all methods": {"on_each_member's_sign": {"agree": 2, "disagree": 0}, "on_each_pair's_order": {"agree": 1, "disagree": 0}}, "HSE06 against r²SCAN": {"on_each_member's_sign": {"agree": 2, "disagree": 0}, "on_each_pair's_order": {"agree": 1, "disagree": 0}, "mean_difference": -0.005, "mean_absolute_difference_as_percent_of_the_mean_size": 1.6, "mean_absolute_difference_in_changes_between_members_as_percent_of_their_mean_size": 7.7}, "PBEsol against r²SCAN": {"on_each_member's_sign": {"agree": 2, "disagree": 0}, "on_each_pair's_order": {"agree": 1, "disagree": 0}, "mean_difference": 0.025, "mean_absolute_difference_as_percent_of_the_mean_size": 8.2, "mean_absolute_difference_in_changes_between_members_as_percent_of_their_mean_size": 7.7}}}]}